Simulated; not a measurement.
{"formula": "Zr3Al5", "space_group": "Pmmm", "property": "orbital make-up of the electronic states", "method": {"name": "r²SCAN, with Löwdin's projections of the states", "program": "our DFT code", "known_error": "In our tests on 61 crystals, our DFT code and VASP agreed within 0.05 eV on a centre and 1 point on a share nine times in ten, but another choice of orbitals often changes a share by 10 to 60% of itself, and typically moves a centre by 0.1 eV, or by 0.3 for an early metal's d and 0.7 for a metal's p."}, "notes": ["Our DFT code projects the states on free atoms' orbitals, made orthogonal by Löwdin's method, and our own script averages over energy, so counts and shares are approximate.", "A shell's centre is the mean energy of the middle 80% of its filled states, over all its element's atoms, and its marks are the means around their 10% and 90% points. Its count includes its share of the bonds, so a formally empty shell has one too.", "Energies are from the Fermi level, and states are counted down to −17 eV. A shell may have gaps between its marks, so its centre is a mean and needn't be a level. Weight in a distant band can pull a mark far out, and the centre too.", "Densities of states are of both spins, and are converged to about 5%, except beside narrow peaks and in dips. Those at the Fermi level are averaged over about 0.1 eV, so beside a steep edge they take in its tail.", "The rest of the states lies in shells that aren't named, such as most elements' outer s, or in no orbital, as between the atoms. Most metals' empty p shells aren't projected on, so their neighbours' counts and shares take in part of that weight."], "caution": "The crystal's structure or ground state is in some doubt; see the notes after the results.", "structure": {"cell": {"a": 4.071, "b": 4.196, "c": 8.583}, "sites": [["Zr", "1a", 0, 0, 0], ["Zr", "2s", 0.5, 0, 0.2719], ["Al", "1c", 0, 0, 0.5], ["Al", "1f", 0.5, 0.5, 0], ["Al", "1h", 0.5, 0.5, 0.5], ["Al", "2r", 0, 0.5, 0.2455]], "relaxed_in": "r²SCAN", "starting_structure": "a guess, made by putting other elements into another crystal's structure, and relaxing or resizing it with learned potentials"}, "values": {"filled_shells": {"Zr 4d": {"electrons_per_atom": 3.3, "centre_eV": -1.91, "lower_mark_eV": -4.9, "upper_mark_eV": -0.3}, "Al 3p": {"electrons_per_atom": 2.1, "centre_eV": -3.09, "lower_mark_eV": -6.8, "upper_mark_eV": -0.9}}, "states_at_the_fermi_level_per_eV_per_atom": 0.44, "mean_states_per_eV_per_atom_in_ranges_from_the_fermi_level": {"−1.5 to 0 eV": 0.57, "−0.3 to 0 eV": 0.6, "0 to 0.3 eV": 0.35, "0 to 1.5 eV": 0.44}, "shares_at_the_fermi_level_percent": {"Zr 4d": 68, "Al 3p": 22, "the rest": 11}, "states_at_the_fermi_level_per_eV_per_atom_of_its_element": {"Zr 4d": 0.8, "Al 3p": 0.15}}, "ground_state": {"method": "r²SCAN", "program": "our DFT code", "energy_above_hull_meV_per_atom": 76, "magnetic_order": "none"}, "notes_on_the_results": {"notes": ["Within 1.5 eV of the Fermi level the density of states, per eV and atom and averaged over about 0.1 eV, is highest (0.70) at −1.40 eV. Within 1.5 eV of the Fermi level it is lowest (0.34) at +0.25 eV.", "The remaining notes are on the crystal's structure and ground state.", "Another structure of this formula, one built by analogy with a form of Zr₃Ga₅, in space group Cmcm, lies 45 meV per atom below the crystal."]}, "run_times": {"this_property": ["Our DFT code, r²SCAN single point with density of states (8 atoms, 324 k-points, 2,048-point k-mesh for the density of states): 18 s on 16 vCPUs (Intel Xeon)."]}}